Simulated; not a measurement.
{"material": "amorphous Si₆₅Sr₁₈Mg₁₇ oxynitride with 10% N", "family": "silicate, aluminate and oxynitride glasses", "design": {"Al": 0, "Mg": 17, "Sr": 18, "La": 0, "Y": 0, "Sc": 0, "Ta": 0, "Ti": 0, "nitrogen": 10}, "nominal_atomic_percent": {"Si": 25.28, "Sr": 7.0, "Mg": 6.61, "O": 55.0, "N": 6.11}, "method": "One small cell of this glass, which a learned potential quenched from the melt. r²SCAN in the DFT code relaxed the atoms without spin, in a cell whose volume the potential had set, and HSE06 was run on the result. A gap lies between a cell's highest filled and lowest empty levels at Γ, so tail and defect states count. The formation energy is from the elements' crystals and O₂ and N₂ molecules, with no correction. The quench is many orders of magnitude faster than any real melt's, and the glass has no hydrogen or pores, so a deposited film may be denser or lighter. This composition may crystallise, unmix or lose nitrogen when it is really melted.", "check_against_measurements": "None of these values has been checked against measurements.", "atoms_in_the_cell": {"Mg": 5, "N": 4, "O": 42, "Si": 19, "Sr": 5}, "shows_crystalline_order": false, "formation_energy_ev_per_atom": -2.841, "r2scan_gap_ev": 4.004, "hse06_gap_ev": 4.939, "relaxation": {"converged": true, "steps": 8, "energy_change_ev": -0.116, "largest_force_left_ev_per_angstrom": 0.038}, "structure_from_the_learned_potential": {"cubic_cell_side_angstrom": 10.118, "positions_angstrom": {"Mg": [[5.393, 4.048, 4.207], [7.963, 0.573, 3.167], [0.325, 1.303, 3.892], [7.328, 6.053, 2.993], [7.378, 5.129, 6.345]], "N": [[0.383, 2.312, 7.995], [8.918, 4.961, 2.339], [3.835, 4.954, 5.227], [5.8, 3.688, 6.596]], "O": [[2.147, 1.518, 3.358], [5.503, 5.448, 2.708], [7.288, 1.445, 6.135], [6.271, 6.13, 0.35], [5.352, 1.342, 7.98], [9.156, 6.117, 6.253], [6.71, 6.526, 7.368], [9.202, 10.066, 7.256], [8.905, 6.336, 10.065], [4.784, 8.041, 8.388], [0.935, 1.061, 5.649], [2.334, 7.216, 8.86], [4.723, 7.804, 1.592], [7.78, 7.665, 1.899], [4.065, 5.406, 7.935], [1.435, 1.254, 0.762], [6.416, 0.727, 2.08], [9.031, 1.225, 10.1], [7.431, 4.577, 4.403], [1.373, 6.315, 4.888], [2.347, 8.819, 2.05], [3.029, 3.094, 7.069], [3.689, 5.545, 0.712], [2.118, 3.948, 9.331], [1.685, 9.955, 7.79], [10.053, 4.117, 4.747], [8.793, 2.349, 3.449], [7.241, 8.276, 9.349], [6.795, 9.15, 6.969], [0.246, 9.021, 0.145], [9.447, 3.813, 9.952], [3.498, 7.282, 3.826], [3.259, 7.4, 6.364], [4.445, 9.727, 3.467], [1.022, 5.573, 0.943], [2.464, 3.511, 1.709], [8.326, 9.616, 4.727], [3.975, 1.307, 1.44], [1.095, 4.824, 7.081], [7.672, 2.598, 8.41], [4.962, 2.163, 3.846], [9.714, 0.126, 2.359]], "Si": [[4.993, 1.014, 2.747], [4.225, 4.298, 6.732], [0.556, 0.767, 7.162], [3.713, 8.43, 2.744], [7.547, 7.147, 0.402], [3.032, 6.392, 5.083], [0.329, 5.349, 5.732], [9.173, 2.512, 9.062], [4.994, 6.179, 1.381], [2.477, 1.912, 1.864], [7.916, 10.056, 6.193], [1.643, 3.505, 7.868], [2.355, 4.678, 0.608], [8.796, 3.932, 3.679], [3.579, 6.957, 7.916], [9.56, 5.072, 0.821], [6.428, 2.29, 7.267], [0.051, 0.329, 0.82], [6.37, 7.918, 7.934]], "Sr": [[6.581, 0.561, 9.837], [0.252, 7.739, 2.44], [3.401, 0.989, 5.638], [2.833, 9.381, 9.812], [0.099, 7.722, 8.176]]}}, "structure_relaxed_by_dft": {"cubic_cell_side_angstrom": 10.118, "positions_angstrom": {"Mg": [[5.372, 4.046, 4.175], [7.967, 0.548, 3.191], [0.316, 1.49, 3.904], [7.302, 6.084, 3.01], [7.397, 5.129, 6.347]], "N": [[0.407, 2.308, 7.978], [8.901, 4.984, 2.349], [3.863, 4.94, 5.24], [5.821, 3.674, 6.625]], "O": [[2.141, 1.589, 3.361], [5.483, 5.461, 2.695], [7.256, 1.433, 6.142], [6.238, 6.15, 0.33], [5.384, 1.327, 8.064], [9.179, 6.103, 6.203], [6.714, 6.501, 7.382], [9.194, 10.08, 7.244], [8.886, 6.324, 10.063], [4.772, 8.028, 8.354], [0.926, 1.054, 5.63], [2.328, 7.246, 8.871], [4.709, 7.822, 1.609], [7.769, 7.674, 1.891], [4.062, 5.417, 7.932], [1.469, 1.245, 0.763], [6.429, 0.668, 2.082], [9.083, 1.228, 10.11], [7.407, 4.606, 4.406], [1.372, 6.247, 4.819], [2.349, 8.845, 2.073], [3.071, 3.074, 7.094], [3.662, 5.592, 0.698], [2.103, 3.99, 9.3], [1.653, 9.932, 7.792], [10.017, 4.047, 4.739], [8.699, 2.359, 3.436], [7.244, 8.266, 9.343], [6.789, 9.133, 6.975], [0.261, 9.024, 0.193], [9.459, 3.808, 9.962], [3.506, 7.269, 3.831], [3.169, 7.351, 6.372], [4.442, 9.726, 3.498], [1.011, 5.56, 0.962], [2.521, 3.509, 1.671], [8.283, 9.582, 4.741], [3.982, 1.265, 1.46], [1.121, 4.797, 7.018], [7.709, 2.563, 8.421], [4.989, 2.149, 3.833], [9.747, 0.177, 2.394]], "Si": [[5.014, 0.988, 2.748], [4.256, 4.3, 6.747], [0.55, 0.76, 7.144], [3.707, 8.441, 2.767], [7.527, 7.14, 0.4], [3.028, 6.358, 5.073], [0.333, 5.304, 5.681], [9.211, 2.504, 9.059], [4.978, 6.206, 1.373], [2.505, 1.909, 1.864], [7.891, 10.054, 6.198], [1.666, 3.504, 7.837], [2.348, 4.69, 0.591], [8.747, 3.939, 3.673], [3.551, 6.952, 7.911], [9.55, 5.073, 0.832], [6.422, 2.27, 7.3], [0.084, 0.344, 0.853], [6.363, 7.899, 7.929]], "Sr": [[6.675, 0.552, 9.855], [0.26, 7.783, 2.484], [3.395, 1.036, 5.563], [2.852, 9.399, 9.805], [0.096, 7.754, 8.174]]}}, "run_times": ["a learned potential's quench at 7 K/ps in LAMMPS, 4 melts to a run, 4 runs (396 to 399 atoms): 3,921 to 5,937 s each on 4 vCPUs (AMD EPYC).", "a learned potential's quench of 6 small cells in LAMMPS (77 atoms): 370 s on 4 vCPUs (AMD EPYC).", "r²SCAN relaxation, 6 runs (75 to 82 atoms): 22 to 45 s each on 16 vCPUs (AMD EPYC, Intel Xeon).", "r²SCAN single point, 6 runs (75 to 82 atoms): 6 to 12 s each on 16 vCPUs (AMD EPYC, Intel Xeon).", "HSE06 single point, 6 runs (75 to 82 atoms): 16 to 22 s each on 16 vCPUs (AMD EPYC, Intel Xeon)."]}